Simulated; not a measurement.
{"formula": "Fr3RhF7", "space_group": "P4/mbm", "property": "Bader charges", "method": {"name": "r²SCAN, with Bader's analysis of the density", "program": "our DFT code", "known_error": "In our tests on over 100 crystals, our DFT code's and VASP's mean charges of an element differed by 0.01 e in the median, and by about 0.3 e at most, in perchlorates, where our DFT code's match a calculation with all the electrons."}, "notes": ["Sites are numbered by element in the order of the structure's list, and are given only where an element's atoms differ by 0.05 e or more.", "A Bader charge is not an oxidation state: in a salt it's usually smaller, and in an alloy it also counts how the atoms share the space.", "Our own script averages the atoms' charges, and gives any maximum of the density on a bond between two like atoms of a non-metal or metalloid to those atoms.", "The values leave out spin–orbit coupling.", "The remaining notes are on the crystal's structure and ground state.", "Nearly all the compounds of Fr from which the hull is built are copies of like elements' compounds, so a missing competing phase is likelier than usual.", "The magnetic orders were compared without spin–orbit coupling, which is strong on Rh, and can change which is lowest.", "r²SCAN can choose the wrong magnetic order, or give one to a crystal that really has none."], "caution": "The crystal's structure or ground state is in some doubt; see the notes after the results.", "structure": {"cell": {"a": 8.554, "c": 6.477}, "sites": [["Fr", "2a", 0, 0, 0], ["Fr", "4h", 0.189, 0.689, 0.5], ["Rh", "2d", 0, 0.5, 0], ["F", "2b", 0, 0, 0.5], ["F", "4g", 0.1573, 0.6573, 0], ["F", "8k", 0.3875, 0.8875, 0.211]], "relaxed_in": "r²SCAN", "starting_structure": "a guess, made by putting other elements into another crystal's structure, with its cell estimated from like compounds, by learned potentials and a fit to DFT's volumes"}, "values": {"mean_charges_e": {"Fr": 0.95, "Rh": 2.0, "F": -0.69}, "charges_of_unlike_sites_e": {"F1": -0.9, "F2": -0.64, "F3": -0.67}, "mean_basin_volumes_Å3": {"Fr": 38.9, "Rh": 10.3, "F": 15.7}}, "ground_state": {"method": "r²SCAN", "program": "our DFT code", "energy_above_hull_meV_per_atom": 0, "magnetic_order": "ferromagnetic", "kind_of_order_is_decided_in_this_method": false}, "notes_on_the_results": {"notes": ["The remaining notes are on the crystal's structure and ground state.", "The magnetic order is undecided, since the lowest states are too close to rank with confidence.", "Without a U, the gap in r²SCAN of a compound with moments on an open d shell can be several times too narrow."]}, "run_times": {"this_property": ["Our DFT code, r²SCAN single point with Bader charges (22 atoms, 72 k-points, spin-polarised): 70 s on 16 vCPUs (Intel Xeon)."]}}